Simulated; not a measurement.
{"series": "Core-level shifts of the host's atoms around a guest on a site of Hf next to La on a site of Zr in Hf₀.₅Zr₀.₅O₂ in hafnia's polar orthorhombic form, with Hf and Zr in alternate (001) planes", "what_changes": "the guest and the charge, and with them at times the shape or the kind of site", "about": "These values are gathered from the members' own records, and the series may have further members that aren't given here. A pair of members is compared in the methods that have both. The methods disagree on it if two put it in opposite orders, each by more than any stated margin, and it's otherwise too close to tell if one is within that margin. Signs are counted likewise. A percentage is null where the mean size is within the margin. Agreement between methods doesn't show that they're right.", "quantities": [{"quantity": "the O 1s shift of any O that is bonded to H, or else of the defect's own O, or else of the one whose bonds it changes most, or if our count of bonds finds none, of the one within 5.5 Å that has the largest initial-state shift, against its own site in the perfect crystal (or, if it's on none, the mean of the sites), in eV", "methods_and_checks": ["Each is a ΔSCF shift in VASP, with a whole core hole, on r²SCAN's structure in a cell of 144 sites, and is positive for a higher binding energy. A small v is a vacancy. This method missed its lab check: r²SCAN's shifts of hosts' atoms were a mean 56% off those measured for the same bonds at surfaces, at interfaces and in films, mostly too large at charged defects and too small at neutral ones, and its shifts of guests were 89% off. That of Si–H in silicon had the wrong sign, and no metal's line was checked."], "members": [{"member": "Al_Hf–La_Zr(-2)", "note": "The O is on or near a site of its own, 1.8 Å from the nearest part of the defect, and has 1 Al at 1.82 Å, 1 Hf at 2.04 Å and 1 La at 2.43 Å.", "r²SCAN": -0.65, "HSE06": -0.69, "PBEsol": -0.62}, {"member": "Ga_Hf–La_Zr(-2)", "note": "The O is on or near a site of its own, 1.9 Å from the nearest part of the defect, and has 1 Ga at 1.88 Å, 1 Zr at 2.05 Å and 1 La at 2.27 Å.", "r²SCAN": -0.62, "HSE06": -0.65, "PBEsol": -0.57}, {"member": "La_Hf–La_Zr(0)", "note": "The O is on or near a site of its own, 2.4 Å from the nearest part of the defect, and has 1 Hf at 2.06 Å, 1 Zr at 2.06 Å and 2 La at 2.42 to 2.43 Å. Another O shifts the other way, by +3.06 eV in r²SCAN.", "r²SCAN": -0.45, "HSE06": -0.49, "PBEsol": -0.41}], "agreement": {"margin": 0.1, "all methods": {"on_each_member's_sign": {"agree": 3, "disagree": 0}, "on_each_pair's_order": {"agree": 2, "disagree": 0, "too_close_to_tell": 1}}, "HSE06 against r²SCAN": {"on_each_member's_sign": {"agree": 3, "disagree": 0}, "on_each_pair's_order": {"agree": 2, "disagree": 0, "too_close_to_tell": 1}, "mean_difference": -0.0367, "mean_absolute_difference_as_percent_of_the_mean_size": 6.4, "mean_absolute_difference_in_changes_between_members_as_percent_of_their_mean_size": 5.0}, "PBEsol against r²SCAN": {"on_each_member's_sign": {"agree": 3, "disagree": 0}, "on_each_pair's_order": {"agree": 2, "disagree": 0, "too_close_to_tell": 1}, "mean_difference": 0.04, "mean_absolute_difference_as_percent_of_the_mean_size": 7.0, "mean_absolute_difference_in_changes_between_members_as_percent_of_their_mean_size": 10.0}}}]}